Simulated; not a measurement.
{"series": "Pd in place of Nb at the dislocations of Nb", "what_changes": "the dislocation", "about": "These values are gathered from the members' own records, and the series may have further members that aren't given here. A pair of members is compared in the methods that have both. The methods disagree on it if two put it in opposite orders, each by more than any stated margin, and it's otherwise too close to tell if one is within that margin. Signs are counted likewise. A percentage is null where the mean size is within the margin. Agreement between methods doesn't show that they're right.", "quantities": [{"quantity": "the binding energy at the best place found, in eV (positive for attraction)", "methods_and_checks": ["Plane-wave PAW DFT, on periodic arrays of dislocations 1 to 4 nm apart. PBEsol relaxed the structures, or RPBE those of Fe, Co and Ni, and the other methods are single points. This kind of calculation narrowly missed its check against measurements. r²SCAN gave 9 of 13 bindings within a factor of 1.5 (median error 18%), while H in Al, N in Fe, O in Ta and Ag in Al were 36 to 70% too weak. Differences between like cases had 13 of 16 signs right, but a median error of 53%, where 50% was allowed. That covers only the hosts Al, Fe, Ni, Cu, Ag, Ta and W."], "members": [{"member": "1/2⟨111⟩ edge dislocation", "PBEsol": 0.17, "r²SCAN": 0.17, "RPBE": 0.16}, {"member": "1/2⟨111⟩ screw dislocation", "note": "Its record lists doubts.", "PBEsol": -0.09, "r²SCAN": -0.07, "RPBE": -0.07}, {"member": "1/2⟨111⟩ 71° mixed dislocation", "PBEsol": 0.13, "r²SCAN": 0.15, "RPBE": 0.15}], "agreement": {"margin": 0.03, "all methods": {"on_each_member's_sign": {"agree": 3, "disagree": 0}, "on_each_pair's_order": {"agree": 2, "disagree": 0, "too_close_to_tell": 1}}, "r²SCAN against PBEsol": {"on_each_member's_sign": {"agree": 3, "disagree": 0}, "on_each_pair's_order": {"agree": 2, "disagree": 0, "too_close_to_tell": 1}, "mean_difference": 0.0133, "mean_absolute_difference_as_percent_of_the_mean_size": 10.3, "mean_absolute_difference_in_changes_between_members_as_percent_of_their_mean_size": 7.7}, "RPBE against PBEsol": {"on_each_member's_sign": {"agree": 3, "disagree": 0}, "on_each_pair's_order": {"agree": 2, "disagree": 0, "too_close_to_tell": 1}, "mean_difference": 0.01, "mean_absolute_difference_as_percent_of_the_mean_size": 12.8, "mean_absolute_difference_in_changes_between_members_as_percent_of_their_mean_size": 11.5}}}]}